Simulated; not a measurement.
{"material": "P-4m2 InGaP₂(112) [zincblende (110)] on P2₁/c XeF₄(10-2)", "family": "junctions of semiconductors and insulators", "design": {"substrate": "XeF4", "film": "InGaP2", "fit": 1}, "method": "One abrupt interface between two stoichiometric slabs in vacuum, at 0 K, with the film strained to the substrate. Indices are on the axes of each space group's standard setting. Each crystal was relaxed beforehand in r²SCAN+rVV10 in VASP. The learned potential PET-MAD ranked its faces and endings, and with D3 chose the arrangement, and but for magnetic metals and some other magnets set the film's thinning and inner displacements and each slab's far face, which DFT holds as they are. r²SCAN+rVV10 in our DFT code (PAW, 480 eV, dipole correction) relaxed up to 6 Å on each side of the interface, and the same atoms of each slab alone, for up to three pairs of endings. The values are those of the pair with the highest work of separation less the cost of its two cuts, which is the potential's less what the bare slabs gain in DFT. Band edges are those of the unstrained bulk crystals in HSE06, plus any spin–orbit shift from r²SCAN in VASP, lined up by the atoms' potentials in each slab's middle, and followed to the interface along any field there.", "check_against_measurements": {"summary": "The valence offsets were compared with published measurements on 103 pairs, whatever face was measured, and the conduction offsets on 40, many of them derived from measured gaps. They were 0.91 and 0.93 eV off (root mean square). Half of the valence offsets were within 0.38 eV, but 19 missed by over 1 eV, and the worst by 3.9 eV. Sorted afterwards, those with a face that is said to be made neutral by a partly filled plane, or with a warning of a field, did no better than predicting no change, and those with a gap of over 6 eV were about 1.2 eV off. The work and the dipole are unchecked. About a fifth of the library was added after this comparison: most of its magnets, ordered alloys and semimetals, every crystal of over 24 atoms, and those with Pr, Nd or a noble gas.", "properties": {"valence offset": {"bar": "missed, with a mean error in a change of 0.92 eV, against a bar of 0.35 and 1.76 for predicting no change", "least_change_taken_as_resolved": "0.95 eV"}, "conduction offset": {"bar": "missed, with a mean error in a change of 0.70 eV, against a bar of 0.35 and 1.42 for predicting no change", "least_change_taken_as_resolved": "0.95 eV"}}}, "warnings": ["InGaP₂ is a small ordered cell, which stands for a crystal whose mixed atoms are usually disordered. Its gap and band edges may differ from a random one's by a few tenths of an eV.", "Nothing tests how far the two crystals would react in time, or whether this interface could be grown. Other faces, endings or oxygen contents can give very different values."], "caution": "Some of these results are doubtful; see the notes after them.", "substrate": {"formula": "XeF4", "space_group": "P2_1/c", "lattice_lengths_A": [4.811, 5.646, 6.76], "face": "(10-2)", "cells_in_the_ending": 1, "outer_planes_before_relaxing": "F₂, F₂ at 1.4 Å, Xe₂ at 1.9 Å, F₂ at 2.3 Å", "on_the_relaxed_bare_face": "each element's outermost atom lies at a depth of 0.0 Å for F and 1.9 Å for Xe", "hse06_gap_eV": 4.65, "r2scan_rvv10_gap_without_spin_orbit_coupling_eV": 3.49, "spin_orbit_coupling_included": true, "bare_ionisation_energy_eV": 9.93, "bare_electron_affinity_eV": 5.29}, "film": {"formula": "InGaP2", "space_group": "P-4m2", "lattice_lengths_A": [3.985, 3.985, 5.709], "face": "(112)", "cells_in_the_ending": 1, "outer_planes_before_relaxing": "InGaP₂, InGaP₂ at 2.1 Å", "on_the_relaxed_bare_face": "each element's outermost atom lies at a depth of 0.0 Å for P, 0.6 Å for In and 0.7 Å for Ga", "note": "The lattice lengths are the unstrained crystal's, and the bare levels the strained film's.", "hse06_gap_eV": 1.78, "r2scan_rvv10_gap_without_spin_orbit_coupling_eV": 1.39, "spin_orbit_coupling_included": true, "bare_ionisation_energy_eV": 5.59, "bare_electron_affinity_eV": 3.81}, "fit": "1 cell of InGaP₂(112) on 1 of XeF₄(10-2), with [1-10] along [010], in 46.2 Å² and 104 atoms; the film is strained by +2.0% and +0.2% in the plane and −0.4% along its normal", "values": {"valence_offset_eV": 1.3, "conduction_offset_eV": -1.57, "work_of_separation_J_per_m2": 2.42, "shortest_distance_across_A": 1.59, "interface_dipole_eV": -3.04, "alignment": "straddling (type I), with the lower conduction edge in InGaP₂ and the higher valence edge in InGaP₂"}, "standard_errors": {}, "definitions": {"valence_offset_eV": "The film's valence edge less the substrate's.", "conduction_offset_eV": "The film's conduction edge less the substrate's.", "work_of_separation_J_per_m2": "The energy to part the interface into two relaxed slabs, with the film still strained.", "shortest_distance_across_A": "The shortest distance between an atom of the substrate and one of the film.", "interface_dipole_eV": "How far joining raises the film's levels against the substrate's, from where a common vacuum level puts them."}, "search": ["the learned potential PET-MAD, with D3's dispersion, relaxed 32 placings, and has a work of separation of 2.80 J/m² for this one", "XeF₄ ends, before relaxing and in one cell of its face, in F₂, F₂ at 1.4 Å, Xe₂ at 1.9 Å, F₂ at 2.3 Å", "InGaP₂ ends, before relaxing and in one cell of its face, in InGaP₂, InGaP₂ at 2.1 Å", "InGaP₂'s indices are on its ordered cell's axes, and its (112) is the (110) face of its parent zincblende"], "other_endings": [], "bonding": "shortest distance across 1.59 Å (P–F, the film's atom first); contacts within 1.17 times their covalent radii and 0.7 Å of both atoms' shortest: P–F 2.2 per nm² at 1.59 Å, Ga–F 2.2 per nm² at 1.78 Å, In–F 8.7 per nm² at 2.01–2.24 Å, P–Xe 2.2 per nm² at 2.62 Å", "structure": {"cell_A": [[5.646, 0.0, 0.0], [0.0, 8.183, 0.0], [0.0, 0.0, 56.0]], "symbols": "F F F F Xe Xe F F F F F F F F Xe Xe F F F F F F F F Xe Xe F F F F F F F F Xe Xe F F F F F F F F Xe Xe F F F F F F F F Xe Xe F F F F P In Ga P P In Ga P P In Ga P P In Ga P P In Ga P P In Ga P P In Ga P P In Ga P P In Ga P P In Ga P P In Ga P", "substrate_atoms": 60, "positions_from_the_learned_potential_A": [[2.79, 3.12, 6.99], [5.57, 7.16, 6.97], [4.87, 4.94, 8.5], [3.55, 0.88, 8.46], [2.78, 2.65, 8.89], [5.63, 6.73, 8.88], [0.73, 0.34, 9.24], [2.03, 4.43, 9.3], [2.9, 6.92, 10.4], [5.54, 2.8, 10.39], [2.75, 2.18, 10.82], [0.06, 6.29, 10.81], [4.85, 0.58, 11.92], [3.62, 4.68, 11.91], [2.81, 6.43, 12.33], [5.65, 2.34, 12.33], [0.8, 4.1, 12.72], [2.0, 0.0, 12.73], [2.94, 2.45, 13.82], [5.53, 6.54, 13.82], [2.71, 5.93, 14.24], [0.11, 1.84, 14.24], [4.75, 4.24, 15.22], [3.72, 0.15, 15.22], [2.82, 1.84, 15.69], [0.0, 5.93, 15.69], [0.89, 7.62, 16.16], [1.93, 3.53, 16.16], [2.94, 5.93, 17.14], [5.53, 1.84, 17.14], [2.71, 1.23, 17.57], [0.11, 5.32, 17.57], [4.75, 7.72, 18.55], [3.72, 3.62, 18.55], [2.82, 5.32, 19.02], [0.0, 1.23, 19.02], [0.89, 2.92, 19.49], [1.93, 7.01, 19.49], [2.94, 1.22, 20.47], [5.53, 5.31, 20.47], [2.71, 4.71, 20.89], [0.11, 0.62, 20.89], [4.79, 3.06, 21.87], [3.7, 7.16, 21.97], [2.75, 0.67, 22.37], [5.59, 4.79, 22.36], [0.7, 6.56, 22.83], [1.8, 2.36, 22.66], [2.85, 5.01, 23.68], [5.03, 1.39, 24.21], [2.53, 0.06, 24.25], [5.64, 4.35, 24.32], [0.66, 6.68, 26.68], [2.88, 3.08, 25.03], [2.88, 5.01, 25.67], [5.23, 1.33, 26.29], [4.98, 4.26, 27.78], [3.08, 5.97, 27.66], [2.41, 3.17, 27.68], [2.98, 0.33, 28.47], [5.48, 0.31, 49.03], [0.89, 2.51, 48.39], [0.89, 6.53, 48.32], [5.27, 4.64, 48.89], [2.7, 6.48, 46.84], [4.09, 0.44, 46.88], [4.1, 4.53, 46.81], [2.72, 2.58, 46.68], [5.52, 4.46, 44.87], [1.25, 6.61, 44.75], [1.27, 2.5, 44.76], [5.49, 0.56, 44.73], [2.71, 2.43, 42.86], [4.09, 4.58, 42.79], [4.11, 0.48, 42.78], [2.71, 6.72, 42.71], [5.53, 0.41, 40.87], [1.26, 2.56, 40.79], [1.29, 6.65, 40.79], [5.53, 4.7, 40.71], [2.71, 6.58, 38.87], [4.09, 0.54, 38.79], [4.11, 4.63, 38.79], [2.71, 2.68, 38.71], [5.53, 4.56, 36.87], [1.26, 6.7, 36.8], [1.29, 2.61, 36.8], [5.53, 0.66, 36.72], [2.71, 2.54, 34.88], [4.09, 4.68, 34.8], [4.11, 0.59, 34.8], [2.71, 6.82, 34.72], [5.44, 0.5, 32.79], [1.2, 2.61, 32.83], [1.27, 6.81, 32.81], [5.58, 4.83, 32.79], [2.61, 6.64, 30.89], [3.95, 0.56, 30.46], [4.11, 4.81, 30.91], [2.88, 2.79, 30.99], [0.03, 4.79, 29.13], [1.44, 7.01, 28.51], [1.47, 2.91, 29.18], [0.14, 1.03, 28.8]], "relaxed_positions_A": [[2.79, 3.12, 6.99], [5.57, 7.16, 6.97], [4.87, 4.94, 8.5], [3.55, 0.88, 8.46], [2.78, 2.65, 8.89], [5.63, 6.73, 8.88], [0.73, 0.34, 9.24], [2.03, 4.43, 9.3], [2.9, 6.92, 10.4], [5.54, 2.8, 10.39], [2.75, 2.18, 10.82], [0.06, 6.29, 10.81], [4.85, 0.58, 11.92], [3.62, 4.68, 11.91], [2.81, 6.43, 12.33], [5.65, 2.34, 12.33], [0.8, 4.1, 12.72], [2.0, 0.0, 12.73], [2.94, 2.45, 13.82], [5.53, 6.54, 13.82], [2.71, 5.93, 14.24], [0.11, 1.84, 14.24], [4.75, 4.24, 15.22], [3.72, 0.15, 15.22], [2.82, 1.84, 15.69], [0.0, 5.93, 15.69], [0.89, 7.62, 16.16], [1.93, 3.53, 16.16], [2.94, 5.93, 17.14], [5.53, 1.84, 17.14], [2.71, 1.23, 17.57], [0.11, 5.32, 17.57], [4.75, 7.72, 18.55], [3.72, 3.62, 18.55], [2.82, 5.32, 19.02], [0.0, 1.23, 19.02], [0.89, 2.92, 19.49], [1.93, 7.01, 19.49], [2.94, 1.22, 20.47], [5.53, 5.31, 20.47], [2.71, 4.71, 20.89], [0.11, 0.62, 20.89], [4.79, 3.07, 21.86], [3.65, 7.19, 21.95], [2.75, 0.7, 22.36], [5.59, 4.79, 22.35], [0.7, 6.54, 22.77], [1.85, 2.41, 22.66], [2.82, 5.05, 23.66], [5.14, 1.32, 24.11], [2.55, 0.15, 24.25], [5.67, 4.36, 24.29], [0.66, 6.61, 26.75], [3.08, 3.06, 25.0], [2.89, 5.04, 25.62], [5.3, 1.27, 26.18], [5.01, 4.3, 27.72], [3.06, 5.86, 27.72], [2.48, 3.11, 27.67], [3.0, 0.31, 28.46], [5.46, 0.31, 49.04], [0.86, 2.51, 48.41], [0.86, 6.52, 48.33], [5.24, 4.63, 48.9], [2.68, 6.48, 46.85], [4.06, 0.43, 46.89], [4.07, 4.53, 46.82], [2.69, 2.57, 46.69], [5.5, 4.46, 44.88], [1.22, 6.61, 44.76], [1.25, 2.49, 44.77], [5.46, 0.55, 44.74], [2.68, 2.43, 42.87], [4.06, 4.57, 42.8], [4.08, 0.48, 42.8], [2.68, 6.71, 42.72], [5.5, 0.41, 40.88], [1.23, 2.55, 40.8], [1.26, 6.64, 40.8], [5.5, 4.69, 40.72], [2.68, 6.57, 38.88], [4.06, 0.53, 38.81], [4.08, 4.62, 38.8], [2.68, 2.67, 38.73], [5.5, 4.55, 36.89], [1.23, 6.7, 36.81], [1.26, 2.6, 36.81], [5.5, 0.65, 36.73], [2.68, 2.53, 34.89], [4.06, 4.68, 34.81], [4.08, 0.58, 34.81], [2.68, 6.82, 34.73], [5.41, 0.49, 32.8], [1.19, 2.6, 32.84], [1.24, 6.8, 32.84], [5.55, 4.82, 32.78], [2.63, 6.66, 30.93], [3.99, 0.59, 30.45], [4.11, 4.81, 30.88], [2.86, 2.81, 30.97], [0.03, 4.74, 29.1], [1.48, 6.99, 28.53], [1.5, 2.86, 29.13], [0.14, 1.03, 28.74]], "largest_force_eV_per_A": 0.074}, "notes_on_the_results": {"warnings": ["The joined cell has next to no gap in r²SCAN, so the offsets depend on how the states there are filled.", "The joined cell has rearranged, moving an atom of F in XeF₄ by 3.4 Å, and another search could end elsewhere.", "The crystals have begun to react or mix, and the values include that. These atoms have lost at least half of their shortest bonds to their own crystal, and are bonded to the other: 2 F of XeF₄ (from Xe to In), 1 Xe of XeF₄ (from F to P), 1 F of XeF₄ (from Xe to P) and 1 F of XeF₄ (from Xe to Ga)."]}, "run_times": ["structure search with the learned potential PET-MAD and D3 (104 atoms): 235 s on 16 vCPUs (Intel Xeon).", "r²SCAN+rVV10 potentials and edges of a bulk crystal in our DFT code, 2 runs (4 to 10 atoms): 5 to 11 s each on 16 vCPUs (AMD EPYC).", "HSE06 band edges of a bulk crystal in our DFT code, 2 runs (4 to 10 atoms): 8 to 10 s each on 16 vCPUs (AMD EPYC).", "r²SCAN+rVV10 relaxation of a slab in our DFT code, 3 runs (44 to 104 atoms): 39 to 223 s each on 16 vCPUs (AMD EPYC, Intel Xeon).", "r²SCAN+rVV10 single point of a slab in our DFT code, 3 runs (44 to 104 atoms): 24 to 132 s each on 16 vCPUs (AMD EPYC, Intel Xeon)."]}